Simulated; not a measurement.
{"property": "segregation of a dopant, solute or vacancy to a planar fault", "host": "W", "host_structure": "bcc", "fault": "top of the slip by 1/2[1 -1 1] on (1 1 0)", "guest": "Ge on a site of W", "series": ["Guests on sites of W at the top of the slip by 1/2[1 -1 1] on (1 1 0) in bcc W"], "definition": "A segregation energy is that of the cell with the guest at a site, less that with it at the reference, 10.2 Å from the fault's middle. A negative one means that the fault binds the guest. The crystal has slipped by 0.50 of the vector, where its energy is highest, so a negative one lowers the barrier to slip.", "method": "r²SCAN, with plane waves and PAW, in a fixed periodic cell of 120 sites, in which the faults lie 23 Å apart and the guest 9.0 Å from its images. The learned potential PET-MAD, which knows no charge, relaxed 15 starts, with the guest or its neighbours pushed off each site. r²SCAN relaxed every atom, from each ideal site, keeping each start's symmetry, with each atomic plane's centre held sideways. The plane waves faded out smoothly about a cutoff of 360 eV, with Gaussian smearing of 0.2 eV, and energies are taken to zero width. It was relaxed on 4×3×1 k-points, and its energy is on 7×6×2 (generalised). The DFT code's search for lower electronic states ran on each final structure, on the coarser mesh, and included magnetic ones. PBEsol and RPBE repeated the main sites as single points on r²SCAN's structures, at 330 and 330 eV. The structures were scaled by 0.995 for PBEsol and 1.009 for RPBE, which brings the pure host to that functional's own volume. There is no spin–orbit coupling, and no vibration or temperature. Neighbours are listed out to 3.35 Å, or to 1.22 times the nearest one's distance if that is more.", "known_errors": "These segregation energies haven't been checked against measurements. Wider or longer cells, or denser k-meshes, moved the energies of ten substitutional solutes in nonmagnetic elemental metals by 0.005 eV (5%) on average, and at most by 0.02. Larger cells weren't tried in compounds. A search with three times the starts and no symmetry changed one of 13 cases drawn at random, none of them an interstitial, by over 0.01 eV. That was Ni in TiN, by 0.06, which can leave its site in several directions. A metal's expansion is an estimate, corrected by the finer mesh's stress and a guessed stiffness, and can differ by 0.05 Å from its relaxed structure's.", "segregation_energy_on_the_site_nearest_the_fault's_middle_eV": {"r2SCAN": -1.015, "PBEsol": -0.931, "RPBE": -0.923}, "agreement": "The methods agree on the sign. They span 0.092, or 10% of their mean size.", "sites": [{"height_ang": -1.22, "segregation_energy_eV": {"r2SCAN": -1.015, "PBEsol": -0.931, "RPBE": -0.923}, "r2SCAN": {"without_the_guest": {"neighbours_ang": "6 W at 2.744, 2 W at 2.796, 4 W at 3.169", "bader_charge_e": 0.0}, "neighbours_ang": "1 W at 2.718, 1 W at 2.723, 1 W at 2.735, 1 W at 2.740, 2 W at 2.759, 1 W at 2.792, 1 W at 2.797, 2 W at 3.124, 1 W at 3.155, 1 W at 3.163", "move_off_the_site_ang": 0.04, "bader_charge_e": -0.48, "segregation_on_the_coarser_mesh_eV": -1.059}}, {"height_ang": -3.46, "segregation_energy_eV": {"r2SCAN": 0.04, "PBEsol": 0.058, "RPBE": 0.048}, "r2SCAN": {"without_the_guest": {"neighbours_ang": "2 W at 2.738, 6 W at 2.744, 2 W at 3.164, 4 W at 3.169", "bader_charge_e": 0.0}, "neighbours_ang": "2 W at 2.757, 4 W at 2.769, 2 W at 2.773, 3 W at 3.138, 1 W at 3.142, 1 W at 3.156, 1 W at 3.163", "move_off_the_site_ang": 0.0, "bader_charge_e": -0.45, "segregation_on_the_coarser_mesh_eV": 0.038}}, {"height_ang": -5.69, "segregation_energy_eV": {"r2SCAN": 0.028}, "r2SCAN": {"without_the_guest": {"neighbours_ang": "2 W at 2.738, 6 W at 2.744, 4 W at 3.166, 2 W at 3.169", "bader_charge_e": 0.0}, "neighbours_ang": "2 W at 2.760, 2 W at 2.764, 4 W at 2.770, 2 W at 3.137, 2 W at 3.146, 1 W at 3.154, 1 W at 3.161", "move_off_the_site_ang": 0.0, "bader_charge_e": -0.43, "segregation_on_the_coarser_mesh_eV": 0.022}}, {"height_ang": -7.93, "segregation_energy_eV": {"r2SCAN": 0.015}, "r2SCAN": {"without_the_guest": {"neighbours_ang": "8 W at 2.745, 6 W at 3.169", "bader_charge_e": 0.0}, "neighbours_ang": "3 W at 2.764, 4 W at 2.770, 1 W at 2.774, 2 W at 3.143, 2 W at 3.149, 1 W at 3.153, 1 W at 3.159", "move_off_the_site_ang": 0.0, "bader_charge_e": -0.43, "segregation_on_the_coarser_mesh_eV": 0.009}}, {"height_ang": -10.18, "role": "the reference", "stands_at_eV": 0.0, "r2SCAN": {"without_the_guest": {"neighbours_ang": "8 W at 2.744, 6 W at 3.169", "bader_charge_e": 0.0}, "neighbours_ang": "4 W at 2.765, 4 W at 2.771, 2 W at 3.143, 3 W at 3.151, 1 W at 3.160", "move_off_the_site_ang": 0.0, "bader_charge_e": -0.43}}], "change_in_the_fault's_energy_for_each_percent_of_those_sites_mJ_per_m2": {"about": "It's an estimate for dilute guests spread at random, with no segregation. One part sums the energies on the 6 atomic planes of W nearest the fault, and is uncertain by about 2.0, from the reference alone. The other is from the clean fault's energies in the DFT code under biaxial strains of ±2%, as each per cent changes the lattice by −0.031%, taken as alike along all axes.", "r2SCAN": -43.3, "its_parts": {"from_the_sites": -42.7, "from_the_lattice": -0.6}}, "relaxation_volume_at_the_reference_from_the_cell's_pressure_r2SCAN_ang3": -1.5, "clean_fault_r2SCAN": {"energy_mJ_per_m2": 1942, "expansion_along_the_normal_ang": 0.18, "volume_for_each_site_ang3": 16.04}, "perfect_crystal_r2SCAN": {"space_group": "Im-3m (229)", "unstrained_cell_to_which_the_indices_refer": {"a_ang": 3.169, "b_ang": 3.169, "c_ang": 3.169, "alpha": 90.0, "beta": 90.0, "gamma": 90.0}, "bulk_modulus_at_fixed_shape_and_sites_GPa": 319}, "structures_r2SCAN": {"about": "The atoms are those nearest the guest, in Å from it, with z along the fault's normal.", "cell_ang": [[7.318, -5.175, 0.0], [1.83, 10.35, 0.0], [0.457, -1.294, 22.59]], "at_a_height_of_-1.22_ang": ["Ge 0.000 0.000 0.000", "W 0.912 1.303 -2.205", "W -0.918 -1.309 -2.204", "W 2.734 -0.012 0.049", "W -2.739 0.002 0.048", "W 1.356 -0.035 2.400", "W -1.365 0.028 2.400", "W -0.926 2.634 0.032", "W 0.920 -2.641 0.033", "W 1.814 -1.289 -2.191", "W -1.820 1.284 -2.192", "W 1.812 2.583 0.034", "W -1.821 -2.587 0.036", "W 0.469 2.626 2.494", "W -0.475 -2.634 2.496", "W 2.281 -2.586 2.455", "W -2.285 2.582 2.458", "W -0.002 -0.003 -4.438", "W 3.659 1.289 -2.200", "W -0.006 3.883 -2.205", "W -3.664 -1.297 -2.201", "W 0.001 -3.889 -2.204", "W 3.657 -2.590 0.014", "W 4.111 0.007 2.472", "W 3.200 2.587 2.470", "W -3.204 -2.594 2.472", "W -0.458 1.284 4.693", "W 0.453 -1.291 4.693"], "at_the_reference": ["Ge 0.000 0.000 0.000", "W 0.923 1.302 -2.255", "W -0.926 2.605 0.003", "W 0.923 1.301 2.261", "W -0.925 -1.311 -2.254", "W 2.769 -0.006 0.001", "W 0.923 -2.612 0.002", "W -2.771 -0.002 0.002", "W -0.925 -1.309 2.262", "W -1.817 1.280 -2.220", "W 1.816 -1.288 -2.219", "W -1.818 1.281 2.229", "W 1.816 -1.289 2.229", "W 1.821 2.572 0.002", "W -1.823 -2.581 0.002", "W -0.004 3.880 -2.234", "W -0.001 -0.004 -4.479", "W 3.662 1.288 -2.234", "W -3.660 2.583 0.002", "W -0.004 3.880 2.243", "W -3.664 -1.295 -2.233", "W 3.663 1.287 2.242", "W 0.002 -3.887 -2.234", "W -0.001 -0.004 4.485", "W 0.002 -3.887 2.242", "W -3.664 -1.295 2.242"]}, "run_times": ["r²SCAN relaxation of the perfect crystal, in the DFT code (1 atoms): 11 s on 8 vCPUs (AMD EPYC).", "r²SCAN single points of the perfect crystal, in the DFT code (10 atoms): 65 s on 8 vCPUs (AMD EPYC).", "r²SCAN relaxations and single points along a slip, in the DFT code (10 atoms): 634 s on 16 vCPUs (AMD EPYC).", "a search of a guest's sites and forms on the learned potential PET-MAD (120 atoms): 36 s on 16 vCPUs (Intel Xeon).", "r²SCAN runs of the wide cell without a guest, in the DFT code, 2 runs (120 atoms): 464 to 864 s each on 16 vCPUs (AMD EPYC, Intel Xeon).", "r²SCAN relaxation and single point of a guest at one site, in the DFT code, 5 runs (120 atoms): 1,165 to 4,010 s each on 16 vCPUs (AMD EPYC, AMD EPYC 9755, Intel Xeon, Intel Xeon 6975P-C).", "PBEsol search for the perfect crystal's volume, in the DFT code (1 atoms): 5 s on 8 vCPUs (AMD EPYC).", "PBEsol single points on r²SCAN's structures, in the DFT code, 3 runs (120 atoms): 727 to 1,817 s each on 16 vCPUs (AMD EPYC, Intel Xeon).", "RPBE search for the perfect crystal's volume, in the DFT code (1 atoms): 5 s on 8 vCPUs (AMD EPYC).", "RPBE single points on r²SCAN's structures, in the DFT code, 3 runs (120 atoms): 833 to 1,881 s each on 16 vCPUs (Intel Xeon, Intel Xeon 6975P-C)."]}